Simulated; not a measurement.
{"property": "how strain changes a point defect's energies", "host": "monoclinic ZrO2", "formula": "ZrO2", "defect": "N on a site of O paired with Ti on a site of Zr", "symbol": "N_O–Ti_Zr", "method": "Plane-wave PAW DFT, in a supercell of 144 sites with one k-point away from Γ, Gaussian smearing of 0.01 eV and no symmetry, at 0 K and without vibrations, dispersion or spin–orbit coupling. Each charge starts from its own lowest site, structure and spin, which a search of many sites, rebonded shapes and random moves had found in r²SCAN and HSE06, without strain and with an older build. HSE06 relaxed the atoms to 0.005 eV/Å without strain, and to 0.01 at each strain of the series. DD-r²SCAN and r²SCAN each moved the atoms again, without strain. Each method has its own lattice and elastic constants, and its cutoff's middle is 510 eV in HSE06, 570 eV in DD-r²SCAN and 570 eV in r²SCAN. DD-r²SCAN is a dielectric-dependent global hybrid on r²SCAN, whose 20.6% of exact exchange is the inverse of r²SCAN's optical permittivity. Each relaxed cell was searched for lower electronic states, with an open shell's net spin held. A strained one starts from the unstrained structure and magnetic order, so another form may come lower under strain. Dipoles come from the stress less the perfect supercell's, averaged over the defect's own symmetry. Charged formation energies have Kumagai and Oba's correction, with r²SCAN's static permittivity and its slope in the strain. Their dipoles take the band edge's own slope, in place of the program's estimated offset.", "known_error": "Against measurements, and as a share of their mean size, HSE06 missed the volumes of 12 dopants in Si, Ge, GaAs and diamond by 20% on average, the pressure shifts of 16 levels in Si, Ge, GaAs and InP by 19%, and the traceless dipoles of 6 defects in Si and diamond by 26%, with every clear sign right. Most of those levels' shifts are largely the band's own. No other host was checked, and so no oxide or nitride.", "definitions": "Strain and stress are positive in tension. The conventional cell's a lies along x and its b in the plane of x and y, and tensors are listed as xx, yy, zz, yz, xz and xy. The elastic dipole is minus the formation energy's slope in the strain, with the atoms' chemical potentials fixed. The relaxation volume is that energy's slope in the pressure, where 1 Å³ is 6.24 meV/GPa. It's the crystal's change of volume at a fixed number of sites. An atom's listed neighbours are only its nearest, and may leave out bonds that are over about a tenth longer. A charged defect's values depend on where its electrons go, and have the Fermi level tied to the valence band's top unless they name the conduction band. Where a strain splits either edge, dipoles and slopes take its mean, while the series takes the highest valence state and the lowest conduction one. Under biaxial strain the crystal is a film on the named plane with a free face, and under uniaxial stress a bar along the named direction with free sides, both by linear elasticity. The values hold only for the printed form and its copies under the host's symmetry. Any form on an unlike site or along an unlike bond wasn't strained, though it can lie close in energy and have slopes of the other sign.", "notes": ["By the search it can also take the charge -2, +4, +5 and +7, at which it wasn't strained.", "All the methods share a supercell and k-point that needn't have the host's symmetry. Where an unpaired electron has nearly equal orbitals to choose from, that can pick one or turn the dipole."], "host_crystal": {"space_group": "P2_1/c", "a_b_c_Å": {"HSE06": [5.15, 5.197, 5.323], "DD-r²SCAN": [5.135, 5.199, 5.305], "r²SCAN": [5.153, 5.225, 5.33]}, "β_in_HSE06_degrees": 99.6, "volume_per_atom_Å3": {"HSE06": 11.71, "DD-r²SCAN": 11.65, "r²SCAN": 11.8}, "bulk_modulus_GPa": {"HSE06": 203, "DD-r²SCAN": 185, "r²SCAN": 176}, "elastic_constants_in_HSE06_GPa": {"C11": 344, "C12": 177, "C13": 107, "C15": 45, "C22": 393, "C23": 170, "C25": -6, "C33": 293, "C35": 1, "C44": 87, "C46": -10, "C55": 92, "C66": 130}, "band_gap_eV": {"HSE06": 5.3, "DD-r²SCAN": 6.02, "r²SCAN": 4.15}, "gap_under_pressure_meV_per_GPa": {"HSE06": -3.6, "DD-r²SCAN": 1.9, "r²SCAN": 0.8}, "dipole_to_add_per_unit_charge_for_the_conduction_band_in_HSE06_eV": [0.1, 3.7, -3.5, 0.0, -2.1, 0.0]}, "states": [{"charge": 3, "net_spin_μB": 0, "structure_in_HSE06": {"point_group_within_0.1_Å": "1", "in_words": "One Ti has 5 O at 1.90 to 2.01 Å and 1 N at 1.98 Å, and lies 0.45 Å from a site of Zr, which in the perfect crystal has 7 neighbours at a mean 2.15 Å. One N lies between the sites, with 2 O at 1.41 to 1.42 Å and 1 Ti at 1.98 Å. A site of O, which in the perfect crystal has 3 neighbours at a mean 2.08 Å, is empty, with 2 Zr at 2.17 to 2.27 Å and 1 Ti at 2.39 Å from its middle. The host's other largest moves are O by 0.75 Å and O by 0.59 Å.", "nearest_atoms_Å": ["Ti 1.07 -0.92 -0.12", "N -0.56 0.17 -0.38", "O -0.41 0.30 -1.78", "O -0.84 -1.22 -0.28", "O 1.40 -2.25 1.21", "O 1.74 -2.28 -1.37", "O 2.18 0.30 -1.16", "O 1.65 0.25 1.41", "Zr -2.35 1.83 0.15", "Zr 0.28 1.44 2.54"]}, "Bader_charges_and_volumes_in_HSE06": "Ti +2.32 e and 7.1 Å³; N -0.19 e and 9.8 Å³; the perfect host's O -1.36 e and 12.7 Å³; the perfect host's Zr +2.73 e and 9.8 Å³", "elastic_dipole_eV": {"HSE06": [-1.3, -0.7, 4.6, -2.4, 5.9, 2.6], "DD-r²SCAN": [-2.7, -1.7, 1.5, -2.4, 6.4, 2.3], "r²SCAN": [-1.8, -1.0, 1.8, -2.2, 5.9, 2.1]}, "relaxation_volume_Å3": {"HSE06": 0.3, "DD-r²SCAN": -1.9, "r²SCAN": -1.4}, "relaxation_volume_with_the_Fermi_level_at_the_conduction_band_Å3": {"HSE06": -1.4, "DD-r²SCAN": -1.0, "r²SCAN": -1.0}, "slopes_of_the_formation_energy": {"meV_per_%_of_biaxial_strain": {"(0 0 1)": {"HSE06": 89, "DD-r²SCAN": 82, "r²SCAN": 67}}, "meV_per_%_of_strain_under_uniaxial_stress": {"[1 0 0]": {"HSE06": 46, "DD-r²SCAN": 56, "r²SCAN": 47}}}}, {"charge": 2, "net_spin_μB": 1, "structure_in_HSE06": {"point_group_within_0.04_Å": "1", "in_words": "One Ti has 6 O at 1.91 to 2.27 Å and 1 N at 2.01 Å, and lies 0.27 Å from a site of Zr, which in the perfect crystal has 7 neighbours at a mean 2.15 Å. One N has 1 O at 1.35 Å and 1 Ti at 2.01 Å, and lies 0.90 Å from a site of O, which in the perfect crystal has 3 neighbours at a mean 2.08 Å. The host's other largest moves are O by 0.62 Å. The largest moments, in μB, are 0.68 on N and 0.14 on O.", "nearest_atoms_Å": ["Ti 0.62 -0.79 0.09", "N -0.64 0.76 -0.07", "O -0.54 0.48 -1.39", "O 1.17 -2.04 1.44", "O -1.07 -1.66 -0.21", "O 1.55 -2.08 -1.13", "O 1.96 0.48 -0.90", "O 1.41 0.45 1.68"]}, "Bader_charges_and_volumes_in_HSE06": "Ti +2.35 e and 7.3 Å³; N -0.42 e and 11.7 Å³", "elastic_dipole_eV": {"HSE06": [-6.2, -5.2, 0.6, -0.8, 2.7, -0.3], "DD-r²SCAN": [-6.5, -5.5, -0.3, -1.0, 2.6, -0.5], "r²SCAN": [-5.5, -4.7, 0.0, -1.0, 2.4, -0.4]}, "relaxation_volume_Å3": {"HSE06": -2.7, "DD-r²SCAN": -3.3, "r²SCAN": -2.9}, "relaxation_volume_with_the_Fermi_level_at_the_conduction_band_Å3": {"HSE06": -3.8, "DD-r²SCAN": -2.6, "r²SCAN": -2.6}, "slopes_of_the_formation_energy": {"meV_per_%_of_biaxial_strain": {"(0 0 1)": {"HSE06": 131, "DD-r²SCAN": 126, "r²SCAN": 111}}, "meV_per_%_of_strain_under_uniaxial_stress": {"[1 0 0]": {"HSE06": 56, "DD-r²SCAN": 55, "r²SCAN": 48}}}}, {"charge": -1, "net_spin_μB": 0, "structure_in_HSE06": {"point_group_within_0.1_Å": "1", "in_words": "One Ti has 1 N at 1.93 Å, 2 O at 1.94 to 1.95 Å and 4 O at 2.14 to 2.39 Å, and lies on a site of Zr, which in the perfect crystal has 7 neighbours at a mean 2.15 Å. One N has 1 Ti at 1.93 Å and 3 Zr at 2.16 to 2.29 Å, and lies 0.16 Å from a site of O, which in the perfect crystal has 4 neighbours at a mean 2.21 Å.", "nearest_atoms_Å": ["Ti 0.31 0.64 0.64", "N -0.33 -0.65 -0.64", "O 1.93 -0.38 0.99", "O 1.42 2.09 -0.03", "O -1.23 1.76 1.61", "Zr -1.89 -1.82 0.28", "O 1.03 1.36 2.58", "Zr -1.48 0.29 -2.31", "O -0.81 -0.84 1.95", "Zr 0.70 -2.27 -1.89", "O -0.91 1.86 -1.01"]}, "Bader_charges_and_volumes_in_HSE06": "Ti +2.36 e and 7.4 Å³; N -1.65 e and 13.7 Å³", "elastic_dipole_eV": {"HSE06": [-3.1, -8.1, -5.4, -1.1, -0.4, -2.0], "DD-r²SCAN": [-2.2, -8.9, -3.4, -1.0, -0.7, -2.2], "r²SCAN": [-2.0, -8.3, -3.4, -0.9, -0.7, -1.8]}, "relaxation_volume_Å3": {"HSE06": -3.8, "DD-r²SCAN": -2.4, "r²SCAN": -2.5}, "relaxation_volume_with_the_Fermi_level_at_the_conduction_band_Å3": {"HSE06": -3.2, "DD-r²SCAN": -2.7, "r²SCAN": -2.6}, "slopes_of_the_formation_energy": {"meV_per_%_of_biaxial_strain": {"(0 0 1)": {"HSE06": 59, "DD-r²SCAN": 75, "r²SCAN": 67}}, "meV_per_%_of_strain_under_uniaxial_stress": {"[1 0 0]": {"HSE06": -11, "DD-r²SCAN": -22, "r²SCAN": -21}}}}], "levels": [{"transition": "(+3/+2)", "above_the_valence_band_eV": {"HSE06": 1.97, "DD-r²SCAN": 2.09, "r²SCAN": 1.01}, "growth_of_its_distance_from_the_valence_band_meV_per_GPa": {"HSE06": -19, "DD-r²SCAN": -8, "r²SCAN": -9}, "growth_of_its_distance_from_the_conduction_band_meV_per_GPa": {"HSE06": 15, "DD-r²SCAN": 10, "r²SCAN": 10}}, {"transition": "(+2/-1)", "notes": ["These charges' lowest forms are different centres, on unlike sites, along unlike axes or with their parts exchanged. So this level and its shifts hold only if the defect can move from one to the other."], "above_the_valence_band_eV": {"HSE06": 2.03, "DD-r²SCAN": 2.37, "r²SCAN": 1.24}, "growth_of_its_distance_from_the_valence_band_meV_per_GPa": {"HSE06": -2, "DD-r²SCAN": 2, "r²SCAN": 1}, "growth_of_its_distance_from_the_conduction_band_meV_per_GPa": {"HSE06": -1, "DD-r²SCAN": 0, "r²SCAN": 0}}], "agreement_of_the_methods": "Each of the defect's volumes and slopes has 3 methods. Of the 14 that aren't close to zero, they differ on the sign of 1 (the volume of the charge +3), and their range is a median 27% of the largest size. They differ on the order of the charges' volumes.", "series_in_HSE06": {"hydrostatic_pressure": {"volume_change_%": [-1.5, 0.0, 1.5], "pressure_GPa": [2.91, 0.0, -3.05], "band_gap_eV": [5.294, 5.296, 5.311], "charge_+3": {"change_in_formation_energy_meV": [-4, 0, -38], "the_same_at_the_conduction_band_meV": [-11, 0, 7], "mean_distance_from_Ti_to_its_5_nearest_O_Å": [1.95, 1.954, 1.959], "mean_distance_from_N_to_its_2_nearest_O_Å": [1.417, 1.417, 1.418]}, "charge_+2": {"change_in_formation_energy_meV": [-51, 0, 38], "the_same_at_the_conduction_band_meV": [-55, 0, 68], "mean_distance_from_Ti_to_its_4_nearest_O_Å": [1.98, 1.985, 1.991], "mean_distance_from_N_to_its_1_nearest_O_Å": [1.351, 1.352, 1.353]}, "charge_-1": {"change_in_formation_energy_meV": [-59, 0, 76], "mean_distance_from_Ti_to_its_1_nearest_N_Å": [1.922, 1.926, 1.928], "mean_distance_from_N_to_its_1_nearest_Ti_Å": [1.922, 1.926, 1.928]}, "(+3/+2)_above_the_valence_band_eV": [1.921, 1.967, 2.042], "(+2/-1)_between_different_centres_above_the_valence_band_eV": [2.023, 2.026, 2.039], "notes": ["At +1.5%, the two levels of the charge +2 are in reverse order, so these forms give it no stable range there, though another of its centres might."]}, "biaxial_strain_on_(0 0 1)": {"strain_%": [-2.0, -1.0, 0.0, 1.0, 2.0], "stress_GPa": [-8.19, -4.09, 0.0, 3.97, 7.74], "volume_change_per_unit_strain": 1.05, "band_gap_eV": [5.553, 5.396, 5.296, 5.226, 5.17], "rise_of_the_valence_top_beyond_its_mean_slope_meV": [-42, -12, 0, -10, -36], "charge_+3": {"change_in_formation_energy_meV": [-319, -129, 0, 51, 35], "the_same_at_the_conduction_band_meV": [452, 171, 0, -160, -343], "mean_distance_from_Ti_to_its_5_nearest_O_Å": [1.944, 1.949, 1.954, 1.959, 1.965], "mean_distance_from_N_to_its_2_nearest_O_Å": [1.416, 1.417, 1.417, 1.418, 1.419]}, "charge_+2": {"change_in_formation_energy_meV": [-370, -163, 0, 106, 168], "the_same_at_the_conduction_band_meV": [144, 37, 0, -34, -84], "mean_distance_from_Ti_to_its_4_nearest_O_Å": [1.954, 1.97, 1.985, 2.001, 2.016], "mean_distance_from_N_to_its_1_nearest_O_Å": [1.353, 1.353, 1.352, 1.352, 1.352]}, "charge_-1": {"change_in_formation_energy_meV": [-95, -53, 0, 60, 122], "mean_distance_from_Ti_to_its_1_nearest_N_Å": [1.906, 1.915, 1.926, 1.936, 1.948], "mean_distance_from_N_to_its_1_nearest_Ti_Å": [1.906, 1.915, 1.926, 1.936, 1.948]}, "(+3/+2)_above_the_valence_band_eV": [1.916, 1.933, 1.967, 2.022, 2.1], "(+2/-1)_between_different_centres_above_the_valence_band_eV": [2.117, 2.062, 2.026, 2.01, 2.01], "notes": ["At +1% and +2%, the two levels of the charge +2 are in reverse order, so these forms give it no stable range there, though another of its centres might."]}, "uniaxial_stress_along_[1 0 0]": {"strain_%": [-1.0, 0.0, 1.0], "stress_GPa": [-2.3, 0.0, 2.43], "volume_change_per_unit_strain": 0.47, "band_gap_eV": [5.296, 5.296, 5.285], "charge_+3": {"change_in_formation_energy_meV": [-42, 0, 34], "the_same_at_the_conduction_band_meV": [-42, 0, 1], "mean_distance_from_Ti_to_its_5_nearest_O_Å": [1.954, 1.954, 1.955], "mean_distance_from_N_to_its_2_nearest_O_Å": [1.417, 1.417, 1.418]}, "charge_+2": {"change_in_formation_energy_meV": [-50, 0, 52], "the_same_at_the_conduction_band_meV": [-50, 0, 30], "mean_distance_from_Ti_to_its_4_nearest_O_Å": [1.982, 1.985, 1.989], "mean_distance_from_N_to_its_1_nearest_O_Å": [1.352, 1.352, 1.353]}, "charge_-1": {"change_in_formation_energy_meV": [13, 0, -8], "mean_distance_from_Ti_to_its_1_nearest_N_Å": [1.924, 1.926, 1.927], "mean_distance_from_N_to_its_1_nearest_Ti_Å": [1.924, 1.926, 1.927]}, "(+3/+2)_above_the_valence_band_eV": [1.959, 1.967, 1.985], "(+2/-1)_between_different_centres_above_the_valence_band_eV": [2.047, 2.026, 2.005]}}, "run_times": ["HSE06 relaxation and search for lower states of the perfect supercell, in the DFT code (144 atoms): 37 s on one H200.", "HSE06 relaxation and search for lower states, in the DFT code, 3 runs (144 atoms): 33 to 56 s each on one H100.", "HSE06 relaxations and searches for lower states under strain of the perfect supercell, in the DFT code, 2 runs (144 atoms): 54 to 107 s each on one H100.", "HSE06 relaxations and searches for lower states under strain of the perfect supercell, in the DFT code (144 atoms): 51 s on one H200.", "HSE06 relaxations and searches for lower states under strain, in the DFT code, 3 runs (144 atoms): 212 to 224 s each on one H100.", "DD-r²SCAN relaxation and search for lower states of the perfect supercell, in the DFT code (144 atoms): 49 s on one H200.", "DD-r²SCAN relaxation and search for lower states, in the DFT code, 3 runs (144 atoms): 46 to 60 s each on one H100.", "r²SCAN relaxation and search for lower states of the perfect supercell, in the DFT code (144 atoms): 147 s on 8 vCPUs (AMD EPYC).", "r²SCAN relaxation and search for lower states, in the DFT code, 3 runs (144 atoms): 249 to 352 s each on 8 vCPUs (AMD EPYC 9755)."]}